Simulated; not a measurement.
{"reaction": "Al(CH3CH(CH3)O)(CH3)2 + OH → Al(CH3CH(CH2)O)(CH3)2 + H2O", "what": "Abstraction in the gas: OH takes H from C.", "abbreviations": {"CH3CH(CH3)O": "isopropoxide"}, "about": "One reaction of two uncharged molecules in the gas. The first is a precursor for atomic layer or chemical vapour deposition, a fragment of one or the product of its earlier exchanges, and the other a co-reactant, etchant, by-product or radical that it may meet. Such reactions run where doses overlap, and are only analogues of those on a surface. The reaction was listed by rule, so the same pair may react faster in another way, and its molecules may never have been made. Each is taken as a monomer, though some, such as BH3 and many of Al's, dimerise. Formulas show which atoms are joined, and no multiple bonds.", "method": {"program": "PySCF 2.15.1, in Gaussian basis sets with density fitting. Elements beyond Kr have scalar-relativistic core potentials, and lighter ones no relativity.", "search": "The learned potential OrbMol-v2 searched each molecule's shapes, conformers and spins. It sought the path from random guesses with the bonds half made, and by drawing the free molecules together, and followed each saddle down on both sides. Isomers of one complex are taken to interconvert freely.", "structures": "The lowest few forms of each molecule and the lowest path's saddles were relaxed in ωB97X-D3(BJ), in def2-TZVP with def2-SVP on C and H. So were that path's intermediates, and the reactants' complex and the deepest one where the potential binds them by over 34 kJ/mol, in one whole spin. That functional also gave the harmonic vibrations (by finite differences), the dipoles, the Mayer bond orders and the Hirshfeld charges, whose free atoms are spherical, spin-restricted Hartree–Fock ones.", "energies": "Single points on those structures in def2-TZVPD, with no counterpoise correction. ωB97M-V is the main method, and each molecule has the spin that is lowest in it. Open shells are unrestricted, and so is a singlet saddle, pair's complex or molecule with a partly filled d shell, where ωB97X-D3(BJ) finds that lower. Those states were tested for stability only in that functional, from which the others start. The d⁰ molecules of Cr, Ru and Os were tested too, unless a doubt says otherwise, but are taken as open shells only where all four functionals prefer that by 8 kJ/mol or more, since exact exchange favours it. Other singlet molecules are restricted and untested. r²SCAN has no exact exchange, and usually puts barriers too low. Spin–orbit coupling is left out, but for the levels of free O, OH and halogen atoms, which are from separate first-order PBE0 runs in our DFT code.", "CCSD(T)": "On restricted Hartree–Fock orbitals with a frozen core, in def2-TZVPP, plus MP2's change on going to def2-QZVPP. It isn't extrapolated to a complete basis. Transition metals' outer s and p shells, and the d shells of Ga to Br and In to I, are correlated in these valence bases with no counterpoise correction, which overbinds their saddles and complexes (by up to 26 kJ/mol, or 39%, in a few tests in MP2).", "thermal_terms": "Ideal gases at 1 bar, of rigid rotors with unscaled harmonic vibrations, each in one conformer. The entropy of modes under about 100 cm⁻¹ is damped by Grimme's formula. All the methods share these terms.", "rates": "Transition-state theory from the free reactants over each saddle, with Eckart's tunnelling. That is in series with their meeting, as hard spheres 5 Å across, and with the products' parting, by detailed balance with such a meeting (or for a single product, with its falling apart at kT/h). They're forward rates, in the limit of high pressure, with any complex in a steady state. An error of 10 kJ/mol changes one eightfold at 300 °C. The shared entropies' error can be tenfold too, and isn't in the spread."}, "known_errors": ["Against measurements on small molecules, ωB97M-V missed three of our five marks. Its reaction enthalpies are off by 7 kJ/mol on average (8%) in 27 cases with no transition metal, which passed, and by 20 (24%) in 14 with one, which missed. Its 16 rates of abstraction are off threefold on average, which passed. Its 12 other rates are off twentyfold, and their changes between like cases by 106%, which missed. The worst are its only two of transition metals: Ti(NMe2)4 with NH3 is ten million times too slow, for no known reason, and Fe(CO)4 with H2, which changes spin, 20,000 times too fast. Its 20 activation energies are off by 7 kJ/mol (42%), which missed. In that order CCSD(T), which lacks that Ti case, is off by 6%, 16%, elevenfold, eightfold and 21%. Four more cases have no calculated rate. Nearly all the rates are of silanes and germanes, and none is of Mo, W, Ru, Rh or Ir, nor of an exchange between centres, a silylation, an addition to an oxo or a transfer of O.", "In 47 random cases with a rate, most of them small, a separate search from other random starts gave one over ten times higher in 1 (2%), by 300,000 times, and over ten times lower in 2.", "DFT refines only the potential's lowest saddle for a stage, unless that fails. "], "molecules": {"Al(CH3CH(CH3)O)(CH3)2": {"spin": "singlet", "reacting_bonds": ["C–H 1.10 Å, order 0.97"], "charges_e": ["Al +0.61", "C -0.12"], "dipole_D": 0.99, "symmetry_number": 1}, "OH": {"spin": "doublet", "dipole_D": 1.75, "symmetry_number": 1}, "Al(CH3CH(CH2)O)(CH3)2": {"spin": "doublet", "charges_e": ["Al +0.60"], "dipole_D": 1.06, "symmetry_number": 1}, "H2O": {"spin": "singlet", "reacting_bonds": ["O–H 0.96 Å, order 1.00"], "dipole_D": 2.05, "symmetry_number": 2}}, "reaction_enthalpy_at_298_K_kJ_mol": {"ωB97M-V": -60.9, "PW6B95-D3(BJ)": -61.1, "PBE0-D3(BJ)": -63.8, "r²SCAN-D4": -69.8, "CCSD(T)": -64.7, "range": "8.9 kJ/mol, 14% of their mean size", "signs": "agree"}, "of_which_zero_point_kJ_mol": -5.5, "reaction_entropy_at_298_K_J_mol_K": 5.5, "ωB97M-V_reaction_free_energy_at_1_bar_kJ_mol": {"100 °C": -63.1, "200 °C": -64.0, "300 °C": -65.1, "400 °C": -66.3}, "paths": [{"whole_spin": "doublet", "tries": 224, "path": "The lowest found. A lower one may exist.", "stages": [{"saddle_between": "the reactants' complex and the products' complex, by descents on the potential, whose saddle is like this one", "imaginary_mode_cm-1": "852i", "enthalpy_over_the_free_reactants_at_298_K_kJ_mol": {"ωB97M-V": -72.9, "PW6B95-D3(BJ)": -95.9, "PBE0-D3(BJ)": -98.5, "r²SCAN-D4": -130.9, "range": "58.0 kJ/mol, 58% of their mean size", "signs": "agree"}, "of_which_zero_point_kJ_mol": -3.8, "entropy_at_298_K_J_mol_K": -176.4, "parting": ["C–H 1.20 Å, order 0.71"], "forming": ["O–H 1.49 Å, order 0.28"], "other_bonds_between_the_two": ["Al–O 1.88 Å, order 0.69"], "charge_on_the_first_reactants_atoms_e": 0.06, "spin_on_them": 0.69, "structure_Å": "Al 0.00 0.00 0.00; C -1.47 -0.52 1.18; H -2.25 -1.09 0.65; H -1.95 0.35 1.66; H -1.10 -1.17 2.00; C 1.40 1.25 0.61; H 0.97 2.16 1.06; H 2.01 0.77 1.40; H 2.10 1.57 -0.18; C -0.07 -1.31 -3.08; H -0.95 -1.94 -2.91; H -0.40 -0.25 -2.64; H 0.22 -1.29 -4.14; C 1.08 -1.57 -2.10; H 1.27 -2.65 -2.33; C 2.34 -0.77 -2.40; H 2.71 -0.97 -3.42; H 3.13 -1.02 -1.68; H 2.13 0.31 -2.31; O 0.66 -1.49 -0.81; O -0.72 0.74 -1.57; H -0.23 1.50 -1.90"}], "lowest_complexes_found": [{"what": "the reactants' complex", "enthalpy_over_the_free_reactants_at_298_K_kJ_mol": {"ωB97M-V": -212.6, "PW6B95-D3(BJ)": -218.4, "PBE0-D3(BJ)": -212.8, "r²SCAN-D4": -232.0, "range": "19.4 kJ/mol, 9% of their mean size", "signs": "agree"}, "entropy_at_298_K_J_mol_K": -142.6, "parting": ["C–H 1.10 Å, order 0.96"], "forming": ["O–H 2.77 Å, order 0.00"], "other_bonds_between_the_two": ["Al–O 1.72 Å, order 1.17"], "charge_on_the_first_reactants_atoms_e": 0.26, "spin_on_them": 0.97}]}], "rates": {"°C": [100, 200, 300, 400], "log10_rate_constant_cm3_per_molecule_and_s": {"ωB97M-V": [-9.2, -9.2, -9.2, -9.4], "PW6B95-D3(BJ)": [-9.2, -9.2, -9.1, -9.1], "PBE0-D3(BJ)": [-9.2, -9.2, -9.1, -9.1], "r²SCAN-D4": [-9.2, -9.2, -9.1, -9.1], "range": [0.0, 0.0, 0.1, 0.3]}, "ωB97M-V_log10_chance_per_collision": [0.0, 0.0, -0.1, -0.3], "ωB97M-V_limited_at_300_°C_by": "the reactants' meeting, so this is only a ceiling, and the need to line up can make the real rate far lower", "ωB97M-V_tunnelling_factor_at_the_highest_saddle": [1.0, 1.0, 1.0, 1.0]}, "doubts": ["Some of these results are doubtful; see the notes after them."], "notes_on_the_results": {"doubts": ["Its highest saddle lies below the free reactants in electronic energy, where transition-state theory overstates the rate. No barrier was sought on the way into the complex before it.", "At 100 °C and 1 bar a complex's free energy in ωB97M-V is 97 kJ/mol under both the free reactants' and the products'. So once collisions have cooled it the pair can be held there, and the products may come far more slowly than this rate, which counts only free reactants."]}, "run_times": ["search over shapes, conformers and spins, with the learned potential OrbMol-v2, 4 runs (2 to 20 atoms): 9 to 82 s each on 4 vCPUs (AMD EPYC, Intel Xeon).", "ωB97X-D3(BJ) relaxations and vibrations, and single points in four functionals, in PySCF, 2 runs (19 to 20 atoms): 726 to 1,363 s each on 8 vCPUs (AMD EPYC, Intel Xeon).", "ωB97X-D3(BJ) relaxations and vibrations, and single points in four functionals, in PySCF, 2 runs (2 to 3 atoms): 7 to 18 s each on 4 vCPUs (AMD EPYC).", "search for a reaction's path, with the learned potential OrbMol-v2, 2 runs (22 atoms): 780 to 848 s each on 16 vCPUs (AMD EPYC).", "ωB97X-D3(BJ) saddle search and vibrations, and single points in four functionals, in PySCF (22 atoms): 2,690 s on 8 vCPUs (Intel Xeon).", "ωB97X-D3(BJ) relaxation of a complex, its vibrations, and single points in four functionals, in PySCF (22 atoms): 1,430 s on 8 vCPUs (AMD EPYC).", "CCSD(T) in a triple-zeta basis, and MP2 in that and a quadruple-zeta one, in PySCF (20 atoms): 2,099 s on 16 vCPUs (Intel Xeon).", "CCSD(T) in a triple-zeta basis, and MP2 in that and a quadruple-zeta one, in PySCF, 2 runs (2 to 3 atoms): 5 s each on 4 vCPUs (AMD EPYC).", "CCSD(T) in a triple-zeta basis, and MP2 in that and a quadruple-zeta one, in PySCF (19 atoms): 10,458 s on 32 vCPUs (AMD EPYC)."]}